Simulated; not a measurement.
{"series": "Local modes of B_Al–Si_Al in wurtzite AlN, by charge", "what_changes": "the charge", "about": "These values are gathered from the members' own records, and the series may have further members that aren't given here. A pair of members is compared in the methods that have both. The methods disagree on it if two put it in opposite orders, each by more than any stated margin, and it's otherwise too close to tell if one is within that margin. Signs are counted likewise. A percentage is null where the mean size is within the margin. Agreement between methods doesn't show that they're right.", "quantities": [{"quantity": "the harmonic wavenumber of the highest local vibrational mode of the defect's light atoms and their neighbours, in cm⁻¹", "methods_and_checks": ["Plane-wave PAW DFT in VASP, by finite displacements, in cells of 64 to 224 sites. Each method relaxes the defect itself, on one fixed lattice. A mode counts as local only outside the host's phonon bands, so a defect with none may still vibrate faster than one whose mode lies in a gap between them. Another method's value is for the mode that is highest in r²SCAN, though it may not be that method's own highest. It's r²SCAN's value times their ratio, which may be from a smaller cell or fewer k-points. A small v is a vacancy. For modes of heavier atoms, r²SCAN passed a check against 45 measured lines in semiconductors, with none in an oxide. It found no mode for one. Its harmonic values of the rest were 2.0% off on average and 9% at worst, and its changes between defects in one host were 8% off, with the right sign in 269 of the 270 that were over 3%. HSE06 was about 2% off, and PBEsol and RPBE 3 to 4% too low."], "members": [{"member": "-1", "note": "In r²SCAN it lies 8% above the host's phonon bands. The light atom with the largest share is Si (21%), which is nearest to N at 1.69 Å and N at 1.78 Å.", "r²SCAN": 973.0, "HSE06": 980.0, "PBEsol": 955.0, "RPBE": 958.0}, {"member": "0", "note": "In r²SCAN it lies 7% above the host's phonon bands. The light atom with the largest share is Si (21%), which is nearest to N at 1.69 Å and N at 1.79 Å.", "r²SCAN": 966.0, "HSE06": 972.0, "PBEsol": 947.0, "RPBE": 949.0}, {"member": "+1", "note": "In r²SCAN it lies 4% above the host's phonon bands, but so near them that the longest longitudinal optical waves, which the cell lacks, may reach it. The light atom with the largest share is B (31%), which is nearest to N at 1.55 Å and N at 1.56 Å.", "r²SCAN": 933.0, "HSE06": 951.0}], "agreement": {"margin": 10.0, "all methods": {"on_each_member's_sign": {"agree": 3, "disagree": 0}, "on_each_pair's_order": {"agree": 2, "disagree": 0, "too_close_to_tell": 1}}, "HSE06 against r²SCAN": {"on_each_member's_sign": {"agree": 3, "disagree": 0}, "on_each_pair's_order": {"agree": 2, "disagree": 0, "too_close_to_tell": 1}, "mean_difference": 10.3, "mean_absolute_difference_as_percent_of_the_mean_size": 1.1, "mean_absolute_difference_in_changes_between_members_as_percent_of_their_mean_size": 30.0}, "PBEsol against r²SCAN": {"on_each_member's_sign": {"agree": 2, "disagree": 0}, "on_each_pair's_order": {"agree": 0, "disagree": 0, "too_close_to_tell": 1}, "mean_difference": -18.5, "mean_absolute_difference_as_percent_of_the_mean_size": 1.9, "mean_absolute_difference_in_changes_between_members_as_percent_of_their_mean_size": null}, "RPBE against r²SCAN": {"on_each_member's_sign": {"agree": 2, "disagree": 0}, "on_each_pair's_order": {"agree": 0, "disagree": 0, "too_close_to_tell": 1}, "mean_difference": -16.0, "mean_absolute_difference_as_percent_of_the_mean_size": 1.7, "mean_absolute_difference_in_changes_between_members_as_percent_of_their_mean_size": null}}}]}